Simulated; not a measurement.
{"material": "Fm-3m CaSe(100) on P6₃mc CdBr₂(0001) [4H polytype]", "family": "junctions of semiconductors and insulators", "design": {"substrate": "CdBr2", "film": "CaSe", "fit": 1}, "method": "One abrupt interface between two stoichiometric slabs in vacuum, at 0 K, with the film strained to the substrate. Indices are on the axes of each space group's standard setting. Each crystal was relaxed beforehand in r²SCAN+rVV10 in VASP. The learned potential PET-MAD ranked its faces and endings, and with D3 chose the arrangement, and but for magnetic metals and some other magnets set the film's thinning and inner displacements and each slab's far face, which DFT holds as they are. r²SCAN+rVV10 in our DFT code (PAW, 480 eV, dipole correction) relaxed up to 6 Å on each side of the interface, and the same atoms of each slab alone, for up to three pairs of endings. The values are those of the pair with the highest work of separation less the cost of its two cuts, which is the potential's less what the bare slabs gain in DFT. Band edges are those of the unstrained bulk crystals in HSE06, plus any spin–orbit shift from r²SCAN in VASP, lined up by the atoms' potentials in each slab's middle, and followed to the interface along any field there.", "check_against_measurements": {"summary": "The valence offsets were compared with published measurements on 103 pairs, whatever face was measured, and the conduction offsets on 40, many of them derived from measured gaps. They were 0.91 and 0.93 eV off (root mean square). Half of the valence offsets were within 0.38 eV, but 19 missed by over 1 eV, and the worst by 3.9 eV. Sorted afterwards, those with a face that is said to be made neutral by a partly filled plane, or with a warning of a field, did no better than predicting no change, and those with a gap of over 6 eV were about 1.2 eV off. The work and the dipole are unchecked. About a fifth of the library was added after this comparison: most of its magnets, ordered alloys and semimetals, every crystal of over 24 atoms, and those with Pr, Nd or a noble gas.", "properties": {"valence offset": {"bar": "missed, with a mean error in a change of 0.92 eV, against a bar of 0.35 and 1.76 for predicting no change", "least_change_taken_as_resolved": "0.95 eV"}, "conduction offset": {"bar": "missed, with a mean error in a change of 0.70 eV, against a bar of 0.35 and 1.42 for predicting no change", "least_change_taken_as_resolved": "0.95 eV"}}}, "known_limit": "Our DFT code often warns that a k-mesh, which is shifted off Γ, lacks the crystal's symmetry. For 107 bulk crystals with that warning, the HSE06 gaps were within 0.1 eV of VASP's. Its effect on the slabs is untested.", "warnings": ["Nothing tests how far the two crystals would react in time, or whether this interface could be grown. Other faces, endings or oxygen contents can give very different values."], "substrate": {"formula": "CdBr2", "space_group": "P6_3mc", "lattice_lengths_A": [3.99, 3.99, 12.612], "face": "(0001)", "cells_in_the_ending": 1, "outer_planes_before_relaxing": "Br, Cd at 1.6 Å", "on_the_relaxed_bare_face": "each element's outermost atom lies at a depth of 0.0 Å for Br and 1.6 Å for Cd", "hse06_gap_eV": 3.89, "r2scan_rvv10_gap_without_spin_orbit_coupling_eV": 3.42, "spin_orbit_coupling_included": true, "bare_ionisation_energy_eV": 7.82, "bare_electron_affinity_eV": 3.94}, "film": {"formula": "CaSe", "space_group": "Fm-3m", "lattice_lengths_A": [5.92, 5.92, 5.92], "face": "(100)", "cells_in_the_ending": 1, "outer_planes_before_relaxing": "CaSe, CaSe at 3.0 Å", "on_the_relaxed_bare_face": "each element's outermost atom lies at a depth of 0.0 Å for Se and 0.1 Å for Ca", "note": "The lattice lengths are the unstrained crystal's, and the bare levels the strained film's.", "hse06_gap_eV": 2.85, "r2scan_rvv10_gap_without_spin_orbit_coupling_eV": 2.46, "spin_orbit_coupling_included": true, "bare_ionisation_energy_eV": 4.94, "bare_electron_affinity_eV": 2.09}, "fit": "5 cells of CaSe(100) on 6 of CdBr₂(0001), with [011] along [11-20], in 82.7 Å² and 142 atoms; the film is strained by −0.9% and −4.7% in the plane and +1.0% along its normal", "values": {"valence_offset_eV": 3.0, "conduction_offset_eV": 1.96, "work_of_separation_J_per_m2": 0.23, "shortest_distance_across_A": 3.45, "interface_dipole_eV": 0.11, "alignment": "staggered (type II), with the lower conduction edge in CdBr₂ and the higher valence edge in CaSe"}, "standard_errors": {}, "definitions": {"valence_offset_eV": "The film's valence edge less the substrate's.", "conduction_offset_eV": "The film's conduction edge less the substrate's.", "work_of_separation_J_per_m2": "The energy to part the interface into two relaxed slabs, with the film still strained.", "shortest_distance_across_A": "The shortest distance between an atom of the substrate and one of the film.", "interface_dipole_eV": "How far joining raises the film's levels against the substrate's, from where a common vacuum level puts them."}, "search": ["the learned potential PET-MAD, with D3's dispersion, relaxed 32 placings, and has a work of separation of 0.34 J/m² for this one", "CdBr₂ ends, before relaxing and in one cell of its face, in Br, Cd at 1.6 Å", "CaSe ends, before relaxing and in one cell of its face, in CaSe, CaSe at 3.0 Å", "this CdBr₂ is the 4H polytype, with four planes of anions to a repeat"], "other_endings": [], "bonding": "shortest distance across 3.45 Å (Ca–Br, the film's atom first); contacts within 1.17 times their covalent radii and 0.7 Å of both atoms' shortest: Ca–Br 1.2 per nm² at 3.45 Å", "structure": {"cell_A": [[3.99, 0.0, 0.0], [0.0, 20.732, 0.0], [0.0, 0.0, 57.6]], "symbols": "Br Cd Br Br Cd Br Br Cd Br Br Cd Br Br Cd Br Br Cd Br Br Cd Br Br Cd Br Br Cd Br Br Cd Br Br Cd Br Br Cd Br Br Cd Br Br Cd Br Br Cd Br Br Cd Br Br Cd Br Br Cd Br Br Cd Br Br Cd Br Br Cd Br Br Cd Br Br Cd Br Br Cd Br Ca Se Ca Se Ca Se Ca Se Ca Se Ca Se Ca Se Ca Se Ca Se Ca Se Ca Se Ca Se Ca Se Ca Se Ca Se Ca Se Ca Se Ca Se Ca Se Ca Se Ca Se Ca Se Ca Se Ca Se Ca Se Ca Se Ca Se Ca Se Ca Se Ca Se Ca Se Ca Se Ca Se Ca Se Ca Se", "substrate_atoms": 72, "positions_from_the_learned_potential_A": [[0.0, 2.3, 7.13], [2.0, 1.15, 8.69], [0.0, 20.73, 10.25], [2.0, 1.15, 13.39], [-0.0, 2.3, 14.96], [0.0, 0.0, 16.54], [-0.0, 2.3, 19.7], [2.0, 1.15, 21.27], [0.0, 0.0, 22.84], [1.93, 1.18, 26.17], [3.96, 2.29, 27.73], [3.87, 20.63, 29.22], [2.0, 5.75, 7.13], [0.0, 4.6, 8.69], [2.0, 3.45, 10.25], [3.99, 4.61, 13.39], [2.0, 5.76, 14.96], [2.0, 3.46, 16.54], [2.0, 5.76, 19.7], [3.99, 4.61, 21.27], [2.0, 3.46, 22.84], [0.0, 4.59, 26.16], [1.97, 5.81, 27.62], [2.04, 3.51, 29.29], [0.0, 9.21, 7.13], [2.0, 8.06, 8.69], [0.0, 6.91, 10.25], [2.0, 8.06, 13.39], [-0.0, 9.21, 14.96], [-0.0, 6.91, 16.54], [-0.0, 9.21, 19.7], [2.0, 8.06, 21.27], [-0.0, 6.91, 22.84], [1.95, 8.03, 25.99], [3.97, 9.27, 27.46], [3.91, 7.05, 29.16], [2.0, 12.67, 7.13], [0.0, 11.51, 8.69], [2.0, 10.36, 10.25], [3.99, 11.52, 13.39], [2.0, 12.67, 14.96], [2.0, 10.37, 16.54], [2.0, 12.67, 19.7], [3.99, 11.52, 21.27], [2.0, 10.37, 22.84], [3.98, 11.49, 25.84], [1.97, 12.69, 27.33], [2.02, 10.46, 28.99], [0.0, 16.12, 7.13], [2.0, 14.97, 8.69], [0.0, 13.82, 10.25], [2.0, 14.97, 13.39], [-0.0, 16.13, 14.96], [3.99, 13.82, 16.54], [-0.0, 16.13, 19.7], [2.0, 14.97, 21.27], [3.99, 13.82, 22.84], [1.96, 15.0, 25.83], [3.97, 16.09, 27.38], [3.93, 13.79, 28.92], [2.0, 19.58, 7.13], [0.0, 18.42, 8.69], [2.0, 17.27, 10.25], [3.99, 18.43, 13.39], [2.0, 19.58, 14.96], [2.0, 17.28, 16.54], [2.0, 19.58, 19.7], [3.99, 18.43, 21.27], [2.0, 17.28, 22.84], [3.97, 18.47, 25.99], [1.95, 19.52, 27.57], [2.02, 17.15, 29.03], [2.94, 20.17, 50.35], [0.94, 18.1, 50.47], [0.94, 18.1, 47.46], [2.93, 20.17, 47.42], [2.93, 20.17, 44.46], [0.94, 18.1, 44.46], [0.94, 18.1, 41.47], [2.93, 20.17, 41.47], [2.93, 20.17, 38.48], [0.94, 18.1, 38.48], [0.94, 18.1, 35.46], [2.94, 20.17, 35.53], [2.95, 20.18, 32.53], [0.94, 18.11, 32.53], [2.94, 16.02, 50.35], [0.94, 13.95, 50.47], [0.94, 13.95, 47.46], [2.93, 16.02, 47.42], [2.93, 16.02, 44.46], [0.94, 13.95, 44.46], [0.94, 13.95, 41.47], [2.93, 16.02, 41.47], [2.93, 16.02, 38.48], [0.94, 13.95, 38.48], [0.94, 13.95, 35.46], [2.94, 16.02, 35.52], [2.93, 16.03, 32.53], [0.95, 13.95, 32.53], [2.94, 11.88, 50.35], [0.94, 9.8, 50.47], [0.94, 9.8, 47.46], [2.93, 11.88, 47.42], [2.93, 11.88, 44.46], [0.94, 9.8, 44.46], [0.94, 9.8, 41.47], [2.93, 11.88, 41.47], [2.93, 11.88, 38.48], [0.94, 9.8, 38.48], [0.94, 9.79, 35.47], [2.93, 11.87, 35.52], [2.93, 11.86, 32.54], [0.93, 9.79, 32.54], [2.94, 7.73, 50.35], [0.94, 5.66, 50.47], [0.94, 5.66, 47.46], [2.93, 7.73, 47.42], [2.93, 7.73, 44.46], [0.94, 5.66, 44.46], [0.94, 5.66, 41.47], [2.93, 7.73, 41.47], [2.93, 7.73, 38.48], [0.94, 5.66, 38.48], [0.94, 5.65, 35.48], [2.94, 7.73, 35.53], [2.94, 7.71, 32.53], [0.95, 5.64, 32.56], [2.94, 3.58, 50.35], [0.94, 1.51, 50.47], [0.94, 1.51, 47.46], [2.93, 3.58, 47.42], [2.93, 3.58, 44.46], [0.94, 1.51, 44.46], [0.94, 1.51, 41.47], [2.93, 3.58, 41.47], [2.93, 3.58, 38.48], [0.94, 1.51, 38.48], [0.94, 1.51, 35.48], [2.94, 3.58, 35.53], [2.93, 3.58, 32.54], [0.95, 1.51, 32.56]], "relaxed_positions_A": [[0.0, 2.3, 7.13], [2.0, 1.15, 8.69], [0.0, 20.73, 10.25], [2.0, 1.15, 13.39], [0.0, 2.3, 14.96], [0.0, 0.0, 16.54], [0.0, 2.3, 19.7], [2.0, 1.15, 21.27], [0.0, 0.0, 22.84], [1.94, 1.19, 26.14], [3.97, 2.29, 27.74], [3.89, 20.64, 29.22], [2.0, 5.75, 7.13], [0.0, 4.6, 8.69], [2.0, 3.45, 10.25], [3.99, 4.61, 13.39], [2.0, 5.76, 14.96], [2.0, 3.46, 16.54], [2.0, 5.76, 19.7], [3.99, 4.61, 21.27], [2.0, 3.46, 22.84], [-0.0, 4.59, 26.15], [1.97, 5.8, 27.67], [2.03, 3.5, 29.28], [0.0, 9.21, 7.13], [2.0, 8.06, 8.69], [0.0, 6.91, 10.25], [2.0, 8.06, 13.39], [0.0, 9.21, 14.96], [0.0, 6.91, 16.54], [0.0, 9.21, 19.7], [2.0, 8.06, 21.27], [0.0, 6.91, 22.84], [1.96, 8.01, 25.98], [3.97, 9.25, 27.47], [3.92, 7.03, 29.18], [2.0, 12.67, 7.13], [0.0, 11.51, 8.69], [2.0, 10.36, 10.25], [3.99, 11.52, 13.39], [2.0, 12.67, 14.96], [2.0, 10.37, 16.54], [2.0, 12.67, 19.7], [3.99, 11.52, 21.27], [2.0, 10.37, 22.84], [3.98, 11.48, 25.82], [1.97, 12.67, 27.34], [2.01, 10.44, 28.99], [0.0, 16.12, 7.13], [2.0, 14.97, 8.69], [0.0, 13.82, 10.25], [2.0, 14.97, 13.39], [0.0, 16.13, 14.96], [3.99, 13.82, 16.54], [0.0, 16.13, 19.7], [2.0, 14.97, 21.27], [3.99, 13.82, 22.84], [1.96, 14.99, 25.82], [3.97, 16.09, 27.41], [3.93, 13.78, 28.91], [2.0, 19.58, 7.13], [0.0, 18.42, 8.69], [2.0, 17.27, 10.25], [3.99, 18.43, 13.39], [2.0, 19.58, 14.96], [2.0, 17.28, 16.54], [2.0, 19.58, 19.7], [3.99, 18.43, 21.27], [2.0, 17.28, 22.84], [3.97, 18.48, 25.98], [1.95, 19.54, 27.6], [2.01, 17.17, 29.03], [2.94, 20.17, 50.36], [0.94, 18.09, 50.49], [0.94, 18.09, 47.48], [2.94, 20.17, 47.44], [2.94, 20.17, 44.48], [0.94, 18.09, 44.48], [0.94, 18.09, 41.49], [2.94, 20.17, 41.49], [2.94, 20.17, 38.5], [0.94, 18.09, 38.5], [0.94, 18.1, 35.51], [2.94, 20.17, 35.54], [2.94, 20.18, 32.61], [0.93, 18.11, 32.51], [2.94, 16.02, 50.36], [0.94, 13.95, 50.49], [0.94, 13.95, 47.48], [2.94, 16.02, 47.44], [2.94, 16.02, 44.48], [0.94, 13.95, 44.48], [0.94, 13.95, 41.49], [2.94, 16.02, 41.49], [2.94, 16.02, 38.5], [0.94, 13.95, 38.5], [0.94, 13.95, 35.51], [2.94, 16.02, 35.53], [2.93, 16.03, 32.62], [0.95, 13.95, 32.51], [2.94, 11.87, 50.36], [0.94, 9.8, 50.49], [0.94, 9.8, 47.48], [2.94, 11.87, 47.44], [2.94, 11.87, 44.48], [0.94, 9.8, 44.48], [0.94, 9.8, 41.49], [2.94, 11.87, 41.49], [2.94, 11.87, 38.5], [0.94, 9.8, 38.5], [0.94, 9.8, 35.51], [2.94, 11.87, 35.54], [2.94, 11.87, 32.62], [0.93, 9.79, 32.51], [2.94, 7.73, 50.36], [0.94, 5.65, 50.49], [0.94, 5.66, 47.48], [2.94, 7.73, 47.44], [2.94, 7.73, 44.48], [0.94, 5.65, 44.48], [0.94, 5.65, 41.49], [2.94, 7.73, 41.49], [2.94, 7.73, 38.5], [0.94, 5.65, 38.5], [0.94, 5.65, 35.51], [2.94, 7.73, 35.54], [2.94, 7.72, 32.61], [0.95, 5.65, 32.52], [2.94, 3.58, 50.36], [0.94, 1.51, 50.49], [0.94, 1.51, 47.48], [2.94, 3.58, 47.44], [2.94, 3.58, 44.48], [0.94, 1.51, 44.48], [0.94, 1.51, 41.49], [2.94, 3.58, 41.49], [2.94, 3.58, 38.5], [0.94, 1.51, 38.5], [0.94, 1.51, 35.51], [2.94, 3.58, 35.54], [2.93, 3.58, 32.62], [0.94, 1.51, 32.52]], "largest_force_eV_per_A": 0.04}, "run_times": ["structure search with the learned potential PET-MAD and D3 (142 atoms): 145 s on 16 vCPUs (Intel Xeon).", "r²SCAN+rVV10 potentials and edges of a bulk crystal in our DFT code, 2 runs (2 to 6 atoms): 5 to 9 s each on 16 vCPUs (AMD EPYC).", "HSE06 band edges of a bulk crystal in our DFT code, 2 runs (2 to 6 atoms): 5 to 9 s each on 16 vCPUs (AMD EPYC).", "r²SCAN+rVV10 relaxation of a slab in our DFT code, 3 runs (70 to 142 atoms): 44 to 1,162 s each on 16 vCPUs (AMD EPYC, Intel Xeon).", "r²SCAN+rVV10 single point of a slab in our DFT code, 3 runs (70 to 142 atoms): 58 to 508 s each on 16 vCPUs (AMD EPYC, Intel Xeon)."]}